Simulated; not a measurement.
{"material": "Pnnm FeAs₂(001) on I4₁/a CaWO₄(101)", "family": "junctions of semiconductors and insulators", "design": {"substrate": "CaWO4", "film": "FeAs2", "fit": 1}, "method": "One abrupt interface between two stoichiometric slabs in vacuum, at 0 K, with the film strained to the substrate. Indices are on the axes of each space group's standard setting. Each crystal was relaxed beforehand in r²SCAN+rVV10 in VASP. The learned potential PET-MAD ranked its faces and endings, and with D3 chose the arrangement, and but for magnetic metals and some other magnets set the film's thinning and inner displacements and each slab's far face, which DFT holds as they are. r²SCAN+rVV10 in our DFT code (PAW, 480 eV, dipole correction) relaxed up to 6 Å on each side of the interface, and the same atoms of each slab alone, for up to three pairs of endings. The values are those of the pair with the highest work of separation less the cost of its two cuts, which is the potential's less what the bare slabs gain in DFT. Band edges are those of the unstrained bulk crystals in HSE06, plus any spin–orbit shift from r²SCAN in VASP, lined up by the atoms' potentials in each slab's middle, and followed to the interface along any field there.", "check_against_measurements": {"summary": "The valence offsets were compared with published measurements on 103 pairs, whatever face was measured, and the conduction offsets on 40, many of them derived from measured gaps. They were 0.91 and 0.93 eV off (root mean square). Half of the valence offsets were within 0.38 eV, but 19 missed by over 1 eV, and the worst by 3.9 eV. Sorted afterwards, those with a face that is said to be made neutral by a partly filled plane, or with a warning of a field, did no better than predicting no change, and those with a gap of over 6 eV were about 1.2 eV off. The work and the dipole are unchecked. About a fifth of the library was added after this comparison: most of its magnets, ordered alloys and semimetals, every crystal of over 24 atoms, and those with Pr, Nd or a noble gas.", "properties": {"valence offset": {"bar": "missed, with a mean error in a change of 0.92 eV, against a bar of 0.35 and 1.76 for predicting no change", "least_change_taken_as_resolved": "0.95 eV"}, "conduction offset": {"bar": "missed, with a mean error in a change of 0.70 eV, against a bar of 0.35 and 1.42 for predicting no change", "least_change_taken_as_resolved": "0.95 eV"}}}, "known_limit": "Our DFT code often warns that a k-mesh, which is shifted off Γ, lacks the crystal's symmetry. For 107 bulk crystals with that warning, the HSE06 gaps were within 0.1 eV of VASP's. Its effect on the slabs is untested.", "warnings": ["FeAs₂ is taken to have no magnetic order, and so has no spin here, whether or not r²SCAN would give it a moment.", "Nothing tests how far the two crystals would react in time, or whether this interface could be grown. Other faces, endings or oxygen contents can give very different values."], "caution": "Some of these results are doubtful; see the notes after them.", "substrate": {"formula": "CaWO4", "space_group": "I4_1/a", "lattice_lengths_A": [5.222, 5.222, 11.258], "face": "(101)", "cells_in_the_ending": 1, "outer_planes_before_relaxing": "CaO, O at 0.5 Å, O at 0.8 Å, W at 1.2 Å", "on_the_relaxed_bare_face": "each element's outermost atom lies at a depth of 0.0 Å for O, 0.4 Å for Ca and 1.2 Å for W", "hse06_gap_eV": 5.58, "r2scan_rvv10_gap_without_spin_orbit_coupling_eV": 4.54, "spin_orbit_coupling_included": true, "bare_ionisation_energy_eV": 7.02, "bare_electron_affinity_eV": 1.44}, "film": {"formula": "FeAs2", "space_group": "Pnnm", "lattice_lengths_A": [5.241, 5.952, 2.864], "face": "(001)", "cells_in_the_ending": 1, "outer_planes_before_relaxing": "FeAs₂, FeAs₂ at 1.4 Å, FeAs₂ at 2.9 Å", "on_the_relaxed_bare_face": "each element's outermost atom lies at a depth of 0.0 Å for As and 0.1 Å for Fe", "note": "The lattice lengths are the unstrained crystal's, and the bare levels the strained film's.", "hse06_gap_eV": 1.32, "r2scan_rvv10_gap_without_spin_orbit_coupling_eV": 0.52, "spin_orbit_coupling_included": true, "bare_ionisation_energy_eV": 5.26, "bare_electron_affinity_eV": 3.94}, "fit": "2 cells of FeAs₂(001) on 2 of CaWO₄(101), with [100] along [010], in 64.8 Å² and 192 atoms; the film is strained by +4.2% and −0.4% in the plane and −0.4% along its normal", "values": {"valence_offset_eV": 3.05, "conduction_offset_eV": -1.21, "work_of_separation_J_per_m2": 0.78, "shortest_distance_across_A": 1.98, "interface_dipole_eV": 1.29, "alignment": "straddling (type I), with the lower conduction edge in FeAs₂ and the higher valence edge in FeAs₂"}, "standard_errors": {}, "definitions": {"valence_offset_eV": "The film's valence edge less the substrate's.", "conduction_offset_eV": "The film's conduction edge less the substrate's.", "work_of_separation_J_per_m2": "The energy to part the interface into two relaxed slabs, with the film still strained.", "shortest_distance_across_A": "The shortest distance between an atom of the substrate and one of the film.", "interface_dipole_eV": "How far joining raises the film's levels against the substrate's, from where a common vacuum level puts them."}, "search": ["the learned potential PET-MAD, with D3's dispersion, relaxed 32 placings, and has a work of separation of 0.85 J/m² for this one", "CaWO₄ ends, before relaxing and in one cell of its face, in CaO, O at 0.5 Å, O at 0.8 Å, W at 1.2 Å", "FeAs₂ ends, before relaxing and in one cell of its face, in FeAs₂, FeAs₂ at 1.4 Å, FeAs₂ at 2.9 Å"], "other_endings": [], "bonding": "shortest distance across 1.98 Å (Fe–O, the film's atom first); contacts within 1.17 times their covalent radii and 0.7 Å of both atoms' shortest: Fe–O 3.1 per nm² at 1.98–2.03 Å, As–Ca 4.6 per nm² at 2.90–3.25 Å", "structure": {"cell_A": [[5.222, 0.0, 0.0], [0.0, 12.41, 0.0], [0.0, 0.0, 56.0]], "symbols": "Ca O O O W O O W O O O Ca Ca O O O W O O W O O O Ca Ca O O O W O O W O O O Ca Ca O O O W O O W O O O Ca Ca O O O W O O W O O O Ca Ca O O O W O O W O O O Ca Ca O O O W O O W O O O Ca Ca O O O W O O W O O O Ca Fe As As Fe As As Fe As As Fe As As Fe As As Fe As As Fe As As Fe As As Fe As As Fe As As Fe As As Fe As As Fe As As Fe As As Fe As As Fe As As Fe As As Fe As As Fe As As Fe As As Fe As As Fe As As Fe As As Fe As As Fe As As Fe As As Fe As As Fe As As Fe As As Fe As As Fe As As Fe As As", "substrate_atoms": 96, "positions_from_the_learned_potential_A": [[2.67, 1.13, 7.81], [1.53, 5.57, 7.39], [3.26, 3.33, 7.82], [0.74, 2.44, 8.31], [2.57, 4.77, 8.58], [3.96, 5.86, 8.92], [3.99, 0.96, 9.65], [0.02, 2.21, 9.91], [1.72, 4.37, 10.13], [4.38, 3.6, 10.63], [1.32, 1.64, 11.01], [5.22, 5.8, 11.07], [2.61, 3.28, 12.23], [3.97, 1.26, 12.31], [3.43, 5.5, 12.71], [0.82, 4.72, 13.08], [5.22, 0.71, 13.45], [1.26, 1.94, 13.78], [3.96, 3.13, 14.3], [5.22, 4.36, 14.63], [4.4, 0.36, 15.0], [4.4, 5.78, 15.36], [1.26, 3.82, 15.78], [2.61, 1.81, 15.81], [2.61, 5.46, 17.0], [3.96, 3.45, 17.03], [0.82, 1.49, 17.45], [3.43, 0.71, 17.81], [5.22, 2.91, 18.18], [1.26, 4.14, 18.51], [3.96, 5.33, 19.04], [2.61, 0.36, 19.37], [4.4, 2.55, 19.74], [1.79, 1.77, 20.1], [1.24, 6.02, 20.53], [2.59, 4.0, 20.53], [0.05, 1.49, 21.69], [3.85, 5.61, 21.82], [0.85, 3.68, 22.18], [3.57, 2.96, 22.67], [5.08, 4.97, 22.93], [4.03, 0.17, 23.21], [1.63, 1.43, 24.01], [2.86, 2.68, 24.32], [4.27, 4.69, 24.51], [1.81, 3.98, 24.93], [4.03, 2.03, 25.53], [0.23, 12.33, 24.95], [0.06, 7.34, 7.81], [4.14, 11.77, 7.39], [0.65, 9.53, 7.82], [3.35, 8.65, 8.31], [5.18, 10.97, 8.58], [1.35, 12.07, 8.92], [1.38, 7.16, 9.65], [2.63, 8.41, 9.91], [4.33, 10.58, 10.13], [1.77, 9.81, 10.63], [3.93, 7.84, 11.01], [2.61, 12.0, 11.07], [5.22, 9.49, 12.23], [1.36, 7.47, 12.31], [0.82, 11.71, 12.71], [3.43, 10.93, 13.08], [2.61, 6.92, 13.45], [3.87, 8.15, 13.78], [1.35, 9.34, 14.3], [2.61, 10.57, 14.63], [1.79, 6.56, 15.0], [1.79, 11.99, 15.36], [3.87, 10.03, 15.78], [5.22, 8.02, 15.81], [5.22, 11.67, 17.0], [1.35, 9.66, 17.03], [3.43, 7.7, 17.45], [0.82, 6.92, 17.81], [2.61, 9.11, 18.18], [3.87, 10.35, 18.51], [1.35, 11.54, 19.04], [5.22, 6.56, 19.37], [1.79, 8.76, 19.74], [4.4, 7.98, 20.1], [3.85, 12.22, 20.54], [0.02, 10.19, 20.55], [2.55, 7.64, 21.7], [1.35, 11.89, 21.84], [3.43, 9.89, 22.11], [0.76, 8.9, 22.63], [2.74, 11.37, 22.85], [1.0, 6.3, 23.3], [3.56, 7.65, 23.88], [5.05, 8.62, 24.13], [2.01, 10.98, 24.4], [4.58, 10.19, 24.74], [0.66, 7.85, 25.56], [2.31, 6.19, 25.19], [2.32, 4.9, 48.49], [1.44, 7.07, 48.61], [3.19, 2.73, 48.61], [4.93, 1.79, 47.28], [4.01, 5.76, 47.29], [0.62, 4.03, 47.29], [2.32, 4.89, 45.78], [1.4, 7.14, 45.82], [3.23, 2.65, 45.82], [4.92, 1.79, 44.4], [4.0, 5.74, 44.4], [0.63, 4.05, 44.4], [2.32, 4.89, 42.98], [1.39, 7.16, 42.98], [3.24, 2.64, 42.98], [4.92, 1.79, 41.55], [4.0, 5.74, 41.55], [0.63, 4.05, 41.55], [2.32, 4.89, 40.13], [1.39, 7.16, 40.13], [3.24, 2.64, 40.12], [4.92, 1.79, 38.7], [4.0, 5.74, 38.7], [0.63, 4.05, 38.7], [2.32, 4.89, 37.27], [1.39, 7.16, 37.28], [3.24, 2.64, 37.27], [4.92, 1.79, 35.85], [4.0, 5.74, 35.85], [0.63, 4.05, 35.85], [2.32, 4.89, 34.42], [1.39, 7.16, 34.43], [3.24, 2.64, 34.42], [4.92, 1.79, 33.0], [4.0, 5.74, 33.0], [0.63, 4.05, 33.0], [2.32, 4.89, 31.57], [1.4, 7.15, 31.58], [3.24, 2.64, 31.57], [4.92, 1.8, 30.18], [4.03, 5.75, 30.17], [0.62, 4.03, 30.16], [2.32, 4.89, 28.69], [1.42, 7.15, 28.71], [3.21, 2.64, 28.69], [4.82, 1.81, 27.35], [4.13, 5.79, 27.47], [0.61, 3.96, 27.41], [2.32, 11.1, 48.49], [1.44, 0.86, 48.61], [3.19, 8.94, 48.61], [4.93, 8.0, 47.28], [4.01, 11.97, 47.29], [0.62, 10.24, 47.29], [2.32, 11.1, 45.78], [1.4, 0.94, 45.82], [3.23, 8.86, 45.82], [4.92, 8.0, 44.4], [4.0, 11.95, 44.4], [0.63, 10.25, 44.4], [2.32, 11.1, 42.98], [1.39, 0.95, 42.98], [3.24, 8.84, 42.98], [4.92, 8.0, 41.55], [4.0, 11.94, 41.55], [0.63, 10.25, 41.55], [2.32, 11.1, 40.13], [1.39, 0.95, 40.13], [3.24, 8.84, 40.12], [4.92, 8.0, 38.7], [4.0, 11.94, 38.7], [0.63, 10.25, 38.7], [2.32, 11.1, 37.27], [1.39, 0.95, 37.28], [3.24, 8.84, 37.27], [4.92, 8.0, 35.85], [4.0, 11.94, 35.85], [0.63, 10.25, 35.85], [2.32, 11.1, 34.42], [1.39, 0.95, 34.43], [3.24, 8.84, 34.42], [4.92, 8.0, 33.0], [4.0, 11.94, 33.0], [0.63, 10.25, 33.0], [2.31, 11.1, 31.57], [1.38, 0.95, 31.56], [3.25, 8.84, 31.56], [4.94, 8.0, 30.19], [4.02, 11.97, 30.19], [0.6, 10.24, 30.19], [2.31, 11.1, 28.72], [1.34, 0.96, 28.61], [3.29, 8.82, 28.64], [5.02, 7.98, 27.38], [3.99, 11.98, 27.49], [0.58, 10.2, 27.51]], "relaxed_positions_A": [[2.67, 1.13, 7.81], [1.53, 5.57, 7.39], [3.26, 3.33, 7.82], [0.74, 2.44, 8.31], [2.57, 4.77, 8.58], [3.96, 5.86, 8.92], [3.99, 0.96, 9.65], [0.02, 2.21, 9.91], [1.72, 4.37, 10.13], [4.38, 3.6, 10.63], [1.32, 1.64, 11.01], [5.22, 5.8, 11.07], [2.61, 3.28, 12.23], [3.97, 1.26, 12.31], [3.43, 5.5, 12.71], [0.82, 4.72, 13.08], [5.22, 0.71, 13.45], [1.26, 1.94, 13.78], [3.96, 3.13, 14.3], [5.22, 4.36, 14.63], [4.4, 0.36, 15.0], [4.4, 5.78, 15.36], [1.26, 3.82, 15.78], [2.61, 1.81, 15.81], [2.61, 5.46, 17.0], [3.96, 3.45, 17.03], [0.82, 1.49, 17.45], [3.43, 0.71, 17.81], [5.22, 2.91, 18.18], [1.26, 4.14, 18.51], [3.96, 5.33, 19.04], [2.61, 0.36, 19.37], [4.4, 2.55, 19.74], [1.79, 1.77, 20.1], [1.24, 6.01, 20.52], [2.61, 3.99, 20.56], [0.06, 1.49, 21.72], [3.87, 5.62, 21.79], [0.85, 3.68, 22.13], [3.56, 2.91, 22.61], [5.11, 4.98, 22.91], [4.03, 0.16, 23.21], [1.62, 1.4, 23.99], [2.86, 2.67, 24.27], [4.28, 4.63, 24.45], [1.82, 3.98, 24.82], [4.02, 2.03, 25.52], [0.22, 12.33, 24.99], [0.06, 7.34, 7.81], [4.14, 11.77, 7.39], [0.65, 9.53, 7.82], [3.35, 8.65, 8.31], [5.18, 10.97, 8.58], [1.35, 12.07, 8.92], [1.38, 7.16, 9.65], [2.63, 8.41, 9.91], [4.33, 10.58, 10.13], [1.77, 9.81, 10.63], [3.93, 7.84, 11.01], [2.61, 12.0, 11.07], [5.22, 9.49, 12.23], [1.36, 7.47, 12.31], [0.82, 11.71, 12.71], [3.43, 10.93, 13.08], [2.61, 6.92, 13.45], [3.87, 8.15, 13.78], [1.35, 9.34, 14.3], [2.61, 10.57, 14.63], [1.79, 6.56, 15.0], [1.79, 11.99, 15.36], [3.87, 10.03, 15.78], [5.22, 8.02, 15.81], [5.22, 11.67, 17.0], [1.35, 9.66, 17.03], [3.43, 7.7, 17.45], [0.82, 6.92, 17.81], [2.61, 9.11, 18.18], [3.87, 10.35, 18.51], [1.35, 11.54, 19.04], [5.22, 6.56, 19.37], [1.79, 8.76, 19.74], [4.4, 7.98, 20.1], [3.87, 12.23, 20.52], [0.03, 10.19, 20.58], [2.55, 7.64, 21.72], [1.39, 11.9, 21.8], [3.43, 9.89, 22.1], [0.78, 8.91, 22.62], [2.74, 11.35, 22.86], [1.0, 6.34, 23.29], [3.59, 7.63, 23.88], [5.07, 8.61, 24.13], [1.96, 10.95, 24.38], [4.54, 10.18, 24.7], [0.67, 7.89, 25.58], [2.31, 6.17, 25.19], [2.28, 4.95, 48.53], [1.41, 7.12, 48.64], [3.16, 2.78, 48.64], [4.89, 1.84, 47.31], [3.97, 5.81, 47.32], [0.59, 4.08, 47.32], [2.28, 4.94, 45.82], [1.36, 7.19, 45.85], [3.19, 2.7, 45.85], [4.89, 1.84, 44.43], [3.97, 5.79, 44.44], [0.59, 4.1, 44.44], [2.28, 4.94, 43.01], [1.35, 7.21, 43.02], [3.2, 2.69, 43.01], [4.88, 1.84, 41.59], [3.97, 5.78, 41.59], [0.59, 4.1, 41.59], [2.28, 4.94, 40.16], [1.35, 7.21, 40.16], [3.2, 2.69, 40.16], [4.88, 1.84, 38.74], [3.97, 5.78, 38.74], [0.59, 4.1, 38.74], [2.28, 4.94, 37.31], [1.35, 7.21, 37.31], [3.2, 2.69, 37.31], [4.88, 1.84, 35.89], [3.97, 5.78, 35.88], [0.59, 4.1, 35.89], [2.28, 4.94, 34.46], [1.35, 7.21, 34.46], [3.2, 2.69, 34.46], [4.88, 1.84, 33.04], [3.97, 5.78, 33.03], [0.59, 4.1, 33.04], [2.27, 4.94, 31.61], [1.36, 7.19, 31.61], [3.2, 2.69, 31.59], [4.88, 1.84, 30.19], [3.97, 5.8, 30.19], [0.59, 4.08, 30.19], [2.29, 4.94, 28.76], [1.39, 7.18, 28.73], [3.17, 2.71, 28.7], [4.77, 1.91, 27.35], [4.1, 5.85, 27.44], [0.57, 4.04, 27.43], [2.28, 11.15, 48.53], [1.41, 0.91, 48.64], [3.16, 8.99, 48.64], [4.89, 8.05, 47.31], [3.97, 12.01, 47.32], [0.59, 10.29, 47.32], [2.28, 11.15, 45.82], [1.36, 0.99, 45.85], [3.19, 8.91, 45.85], [4.89, 8.05, 44.43], [3.97, 12.0, 44.44], [0.59, 10.3, 44.44], [2.28, 11.15, 43.01], [1.35, 1.0, 43.02], [3.2, 8.89, 43.01], [4.88, 8.05, 41.59], [3.97, 11.99, 41.59], [0.59, 10.3, 41.59], [2.28, 11.15, 40.16], [1.35, 1.0, 40.16], [3.2, 8.89, 40.16], [4.88, 8.05, 38.74], [3.97, 11.99, 38.74], [0.59, 10.3, 38.74], [2.28, 11.15, 37.31], [1.35, 1.0, 37.31], [3.2, 8.89, 37.31], [4.88, 8.05, 35.89], [3.97, 11.99, 35.88], [0.59, 10.3, 35.89], [2.28, 11.15, 34.46], [1.35, 1.0, 34.46], [3.2, 8.89, 34.46], [4.88, 8.05, 33.04], [3.97, 11.99, 33.03], [0.59, 10.3, 33.04], [2.27, 11.15, 31.59], [1.34, 1.0, 31.59], [3.2, 8.89, 31.59], [4.9, 8.05, 30.2], [3.96, 12.02, 30.21], [0.58, 10.28, 30.21], [2.26, 11.15, 28.76], [1.28, 1.01, 28.61], [3.26, 8.88, 28.65], [5.02, 8.04, 27.4], [3.94, 12.03, 27.47], [0.54, 10.28, 27.49]], "largest_force_eV_per_A": 0.078}, "notes_on_the_results": {"warnings": ["Alone, the slab of FeAs₂ has states deep in its gap, as a face that isn't fully reconstructed does. Its bare levels, the dipole and the work may therefore be far from a real surface's, and so may the line-up where the crystals hardly bond.", "The joined cell has next to no gap in r²SCAN, so the offsets depend on how the states there are filled."]}, "run_times": ["structure search with the learned potential PET-MAD and D3 (192 atoms): 464 s on 16 vCPUs (AMD EPYC).", "r²SCAN+rVV10 potentials and edges of a bulk crystal in our DFT code, 2 runs (6 to 12 atoms): 8 to 11 s each on 16 vCPUs (AMD EPYC, Intel Xeon).", "HSE06 band edges of a bulk crystal in our DFT code, 2 runs (6 to 12 atoms): 8 to 14 s each on 16 vCPUs (AMD EPYC).", "r²SCAN+rVV10 relaxation of a slab in our DFT code, 3 runs (96 to 192 atoms): 151 to 1,532 s each on 16 vCPUs (Intel Xeon).", "r²SCAN+rVV10 single point of a slab in our DFT code, 3 runs (96 to 192 atoms): 128 to 393 s each on 16 vCPUs (Intel Xeon)."]}